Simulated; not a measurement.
{"series": "Paramagnetic pairs with Ti on a site of Zr in monoclinic ZrO₂, at the charge -2", "what_changes": "its partner (a small v is a vacancy)", "about": "These values are gathered from the members' own records, and the series may have further members that aren't given here. A pair of members is compared in the methods that have both. The methods disagree on it if two put it in opposite orders, each by more than any stated margin, and it's otherwise too close to tell if one is within that margin. Signs are counted likewise. A percentage is null where the mean size is within the margin. Agreement between methods doesn't show that they're right.", "quantities": [{"quantity": "the principal hyperfine coupling of ¹⁷O, for the shell and along the axis where it's largest in HSE06, in MHz", "methods_and_checks": ["These are calculated by DFT in VASP, in HSE06, a dielectric-dependent PBE0, r²SCAN and PBEsol, all at HSE06's static structure, with no spin–orbit coupling. Even in the hybrids, a small isotropic part can be off by tens of per cent or more for that reason, as each record's tests on radicals show. Each cell has one k-point. For the same spin density a coupling goes as 1/S. Against measured couplings, HSE06's median error in size was 7% for nuclei other than transition-metal guests' own, which passed our check, and 39% for those, which missed it: d³ and d⁵ ions were too small, and the d⁷ and d⁸ ions of Co, Ni and Cu too large."], "members": [{"member": "F_i, S = 1/2", "note": "a small coupling of Zr is rough; the PAW file's error in its metal's a is large", "HSE06": 7.43, "DD-PBE0": 7.31, "r²SCAN": 5.39, "PBEsol": 7.79}, {"member": "Hf_Zr, S = 1", "note": "a small coupling of Zr is rough; the PAW file's error in its metal's a is large", "HSE06": 4.06, "DD-PBE0": 3.88, "r²SCAN": 1.66, "PBEsol": 4.45}, {"member": "La_Zr, S = 1/2", "note": "a small coupling of Zr is rough; the PAW file's error in its metal's a is large", "HSE06": 8.41, "DD-PBE0": 8.29, "r²SCAN": 7.73, "PBEsol": 8.33}], "agreement": {"margin": 1.0, "all methods": {"on_each_member's_sign": {"agree": 3, "disagree": 0}, "on_each_pair's_order": {"agree": 2, "disagree": 0, "too_close_to_tell": 1}}, "DD-PBE0 against HSE06": {"on_each_member's_sign": {"agree": 3, "disagree": 0}, "on_each_pair's_order": {"agree": 2, "disagree": 0, "too_close_to_tell": 1}, "mean_difference": -0.14, "mean_absolute_difference_as_percent_of_the_mean_size": 2.1, "mean_absolute_difference_in_changes_between_members_as_percent_of_their_mean_size": 1.4}, "r²SCAN against HSE06": {"on_each_member's_sign": {"agree": 3, "disagree": 0}, "on_each_pair's_order": {"agree": 2, "disagree": 0, "too_close_to_tell": 1}, "mean_difference": -1.71, "mean_absolute_difference_as_percent_of_the_mean_size": 25.7, "mean_absolute_difference_in_changes_between_members_as_percent_of_their_mean_size": 39.5}, "PBEsol against HSE06": {"on_each_member's_sign": {"agree": 3, "disagree": 0}, "on_each_pair's_order": {"agree": 2, "disagree": 0, "too_close_to_tell": 1}, "mean_difference": 0.223, "mean_absolute_difference_as_percent_of_the_mean_size": 4.2, "mean_absolute_difference_in_changes_between_members_as_percent_of_their_mean_size": 10.8}}}, {"quantity": "the principal hyperfine coupling of ⁹¹Zr, for the shell and along the axis where it's largest in HSE06, in MHz", "methods_and_checks": ["These are calculated by DFT in VASP, in HSE06, a dielectric-dependent PBE0, r²SCAN and PBEsol, all at HSE06's static structure, with no spin–orbit coupling. Even in the hybrids, a small isotropic part can be off by tens of per cent or more for that reason, as each record's tests on radicals show. Each cell has one k-point. For the same spin density a coupling goes as 1/S. Against measured couplings, HSE06's median error in size was 7% for nuclei other than transition-metal guests' own, which passed our check, and 39% for those, which missed it: d³ and d⁵ ions were too small, and the d⁷ and d⁸ ions of Co, Ni and Cu too large."], "members": [{"member": "F_i, S = 1/2", "note": "a small coupling of Zr is rough; the PAW file's error in its metal's a is large", "HSE06": -5.87, "DD-PBE0": -6.2, "r²SCAN": -6.16, "PBEsol": -7.98}, {"member": "Hf_Zr, S = 1", "note": "a small coupling of Zr is rough; the PAW file's error in its metal's a is large", "HSE06": 1.92, "DD-PBE0": 2.25, "r²SCAN": 2.46, "PBEsol": 3.01}, {"member": "La_Zr, S = 1/2", "note": "a small coupling of Zr is rough; the PAW file's error in its metal's a is large", "HSE06": -4.8, "DD-PBE0": -4.87, "r²SCAN": -4.11, "PBEsol": -5.01}], "agreement": {"margin": 1.0, "all methods": {"on_each_member's_sign": {"agree": 3, "disagree": 0}, "on_each_pair's_order": {"agree": 3, "disagree": 0}}, "DD-PBE0 against HSE06": {"on_each_member's_sign": {"agree": 3, "disagree": 0}, "on_each_pair's_order": {"agree": 3, "disagree": 0}, "mean_difference": -0.0233, "mean_absolute_difference_as_percent_of_the_mean_size": 5.8, "mean_absolute_difference_in_changes_between_members_as_percent_of_their_mean_size": 8.5}, "r²SCAN against HSE06": {"on_each_member's_sign": {"agree": 3, "disagree": 0}, "on_each_pair's_order": {"agree": 3, "disagree": 0}, "mean_difference": 0.313, "mean_absolute_difference_as_percent_of_the_mean_size": 12.1, "mean_absolute_difference_in_changes_between_members_as_percent_of_their_mean_size": 12.6}, "PBEsol against HSE06": {"on_each_member's_sign": {"agree": 3, "disagree": 0}, "on_each_pair's_order": {"agree": 3, "disagree": 0}, "mean_difference": -0.41, "mean_absolute_difference_as_percent_of_the_mean_size": 27.1, "mean_absolute_difference_in_changes_between_members_as_percent_of_their_mean_size": 41.1}}}]}